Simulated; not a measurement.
{"formula": "Pd2Ag5Ga", "space_group": "Pbam", "property": "orbital make-up of the electronic states", "method": {"name": "r²SCAN, with Löwdin's projections of the states", "program": "our DFT code", "known_error": "In our tests on 61 crystals, our DFT code and VASP agreed within 0.05 eV on a centre and 1 point on a share nine times in ten, but another choice of orbitals often changes a share by 10 to 60% of itself, and typically moves a centre by 0.1 eV, or by 0.3 for an early metal's d and 0.7 for a metal's p."}, "notes": ["Our DFT code projects the states on free atoms' orbitals, made orthogonal by Löwdin's method, and our own script averages over energy, so counts and shares are approximate.", "A shell's centre is the mean energy of the middle 80% of its filled states, over all its element's atoms, and its marks are the means around their 10% and 90% points. Its count includes its share of the bonds, so a formally empty shell has one too.", "Energies are from the Fermi level, and states are counted down to −12 eV, or −17 for Ga 4s and Ga 4p. A shell may have gaps between its marks, so its centre is a mean and needn't be a level. Weight in a distant band can pull a mark far out, and the centre too.", "Densities of states are of both spins, and are converged to about 5%, except beside narrow peaks and in dips. Those at the Fermi level are averaged over about 0.1 eV, so beside a steep edge they take in its tail."], "caution": "Some of these results are doubtful; see the notes after them.", "values": {"filled_shells": {"Pd 4d": {"electrons_per_atom": 9.4, "centre_eV": -2.83, "lower_mark_eV": -5.1, "upper_mark_eV": -1.8}, "Ag 4d": {"electrons_per_atom": 9.8, "centre_eV": -4.82, "lower_mark_eV": -6.2, "upper_mark_eV": -3.1}, "Ga 4s": {"electrons_per_atom": 1.3, "centre_eV": -6.74, "lower_mark_eV": -8.6, "upper_mark_eV": -1.4}, "Ga 4p": {"electrons_per_atom": 2.3, "centre_eV": -3.69, "lower_mark_eV": -6.3, "upper_mark_eV": -0.6}}, "states_at_the_fermi_level_per_eV_per_atom": 0.3, "mean_states_per_eV_per_atom_in_ranges_from_the_fermi_level": {"−1.5 to 0 eV": 0.27, "−0.3 to 0 eV": 0.24, "0 to 0.3 eV": 0.3, "0 to 1.5 eV": 0.28}, "shares_at_the_fermi_level_percent": {"Ga 4p": 22, "Pd 4d": 21, "Ag 4d": 9, "Ga 4s": 4, "the rest": 43}, "states_at_the_fermi_level_per_eV_per_atom_of_its_element": {"Pd 4d": 0.26, "Ag 4d": 0.043, "Ga 4s": 0.11, "Ga 4p": 0.54}}, "structure": {"cell": {"a": 5.726, "b": 11.39, "c": 4.005}, "sites": [["Pd", "4g", 0.189, 0.3943, 0], ["Ag", "2b", 0, 0, 0.5], ["Ag", "4g", 0.1967, 0.1361, 0], ["Ag", "4h", 0.0572, 0.7496, 0.5], ["Ga", "2d", 0, 0.5, 0.5]], "relaxed_in": "r²SCAN", "starting_structure": "a guess, made by putting other elements into a known structure and scaling its cell"}, "ground_state": {"method": "r²SCAN", "program": "our DFT code", "energy_above_hull_meV_per_atom": 73, "magnetic_order": "none"}, "notes_on_the_results": {"notes": ["Within 1.5 eV of the Fermi level the density of states, per eV and atom and averaged over about 0.1 eV, is highest (0.36) at −1.30 eV. Within 1.5 eV of the Fermi level it is lowest (0.20) at −0.40 eV.", "The rest of the states lies in shells that aren't named, such as most elements' outer s, or in no orbital, as between the atoms. At the Fermi level it is so large that the named shells are a poor description. Most metals' empty p shells aren't projected on, so their neighbours' counts and shares take in part of that weight."]}, "run_times": {"this_property": ["Our DFT code, r²SCAN single point with density of states (16 atoms, 162 k-points, 1,152-point k-mesh for the density of states): 74 s on 16 vCPUs (Intel Xeon)."]}}